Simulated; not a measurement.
{"series": "Local modes of Ga_Hf–N_O in Hf₀.₅Zr₀.₅O₂ in hafnia's polar orthorhombic form, with Hf and Zr in alternate (001) planes, by charge", "what_changes": "the charge", "about": "These values are gathered from the members' own records, and the series may have further members that aren't given here. A pair of members is compared in the methods that have both. The methods disagree on it if two put it in opposite orders, each by more than any stated margin, and it's otherwise too close to tell if one is within that margin. Signs are counted likewise. A percentage is null where the mean size is within the margin. Agreement between methods doesn't show that they're right.", "quantities": [{"quantity": "the harmonic wavenumber of the highest local vibrational mode of the defect's light atoms and their neighbours, in cm⁻¹", "methods_and_checks": ["Plane-wave PAW DFT in VASP, by finite displacements, in cells of 64 to 224 sites. Each method relaxes the defect itself, on one fixed lattice. A mode counts as local only outside the host's phonon bands, so a defect with none may still vibrate faster than one whose mode lies in a gap between them. Another method's value is for the mode that is highest in r²SCAN, though it may not be that method's own highest. It's r²SCAN's value times their ratio, which may be from a smaller cell or fewer k-points. A small v is a vacancy. For modes of heavier atoms, r²SCAN passed a check against 45 measured lines in semiconductors, with none in an oxide. It found no mode for one. Its harmonic values of the rest were 2.0% off on average and 9% at worst, and its changes between defects in one host were 8% off, with the right sign in 269 of the 270 that were over 3%. HSE06 was about 2% off, and PBEsol and RPBE 3 to 4% too low."], "members": [{"member": "+1", "note": "In r²SCAN it lies 27% above the host's phonon bands. The light atom with the largest share is N (50%), which is nearest to O at 1.39 Å and Ga at 1.92 Å.", "r²SCAN": 996.0, "HSE06": 1074.0, "PBEsol": 1015.0, "RPBE": 981.0}, {"member": "+2", "note": "In r²SCAN it lies 21% above the host's phonon bands. The light atom with the largest share is N (60%), which is nearest to O at 1.43 Å and O at 1.47 Å.", "r²SCAN": 945.0, "HSE06": 1011.0, "PBEsol": 940.0, "RPBE": 918.0}, {"member": "+3", "note": "In r²SCAN it lies 57% above the host's phonon bands. The light atom with the largest share is N (56%), which is nearest to O at 1.31 Å and O at 1.36 Å.", "r²SCAN": 1227.0, "HSE06": 1323.0, "PBEsol": 1199.0, "RPBE": 1163.0}], "agreement": {"margin": 10.0, "all methods": {"on_each_member's_sign": {"agree": 3, "disagree": 0}, "on_each_pair's_order": {"agree": 3, "disagree": 0}}, "HSE06 against r²SCAN": {"on_each_member's_sign": {"agree": 3, "disagree": 0}, "on_each_pair's_order": {"agree": 3, "disagree": 0}, "mean_difference": 80.0, "mean_absolute_difference_as_percent_of_the_mean_size": 7.6, "mean_absolute_difference_in_changes_between_members_as_percent_of_their_mean_size": 10.6}, "PBEsol against r²SCAN": {"on_each_member's_sign": {"agree": 3, "disagree": 0}, "on_each_pair's_order": {"agree": 3, "disagree": 0}, "mean_difference": -4.67, "mean_absolute_difference_as_percent_of_the_mean_size": 1.6, "mean_absolute_difference_in_changes_between_members_as_percent_of_their_mean_size": 16.7}, "RPBE against r²SCAN": {"on_each_member's_sign": {"agree": 3, "disagree": 0}, "on_each_pair's_order": {"agree": 3, "disagree": 0}, "mean_difference": -35.3, "mean_absolute_difference_as_percent_of_the_mean_size": 3.3, "mean_absolute_difference_in_changes_between_members_as_percent_of_their_mean_size": 17.4}}}]}